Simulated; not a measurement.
{"formula": "Y2NbC2", "space_group": "C2/c", "property": "Bader charges", "method": {"name": "r²SCAN, with Bader's analysis of the density", "program": "our DFT code", "known_error": "In our tests on over 100 crystals, our DFT code's and VASP's mean charges of an element differed by 0.01 e in the median, and by about 0.3 e at most, in perchlorates, where our DFT code's match a calculation with all the electrons."}, "notes": ["Sites are numbered by element in the order of the structure's list, and are given only where an element's atoms differ by 0.05 e or more.", "A Bader charge is not an oxidation state: in a salt it's usually smaller, and in an alloy it also counts how the atoms share the space.", "Our own script averages the atoms' charges, and gives any maximum of the density on a bond between two like atoms of a non-metal or metalloid to those atoms.", "Electrons between the atoms, as in an electride, count as an atom's unless the density has a maximum there."], "values": {"mean_charges_e": {"Y": 1.57, "Nb": 1.01, "C": -2.07}, "charges_of_unlike_sites_e": {"Y1": 1.6, "Y2": 1.54}, "mean_basin_volumes_Å3": {"Y": 16.7, "Nb": 20.3, "C": 16.8}}, "structure": {"cell": {"a": 5.895, "b": 10.597, "c": 5.86, "beta": 107.4}, "sites": [["Y", "4e", 0, 0.0818, 0.25], ["Y", "4e", 0, 0.7591, 0.25], ["Nb", "4e", 0, 0.4514, 0.25], ["C", "8f", 0.2188, 0.4244, 0.9967]], "relaxed_in": "r²SCAN", "starting_structure": "a guess, made by putting other elements into another crystal's structure, and relaxing or resizing it with learned potentials"}, "ground_state": {"method": "r²SCAN", "program": "our DFT code", "energy_above_hull_meV_per_atom": 0, "magnetic_order": "none"}, "run_times": {"this_property": ["Our DFT code, r²SCAN single point with Bader charges (10 atoms, 525 k-points): 11 s on 16 vCPUs (AMD EPYC)."]}}